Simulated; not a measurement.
{"film": "amorphous In–Zn oxide (In:Zn = 2:1)", "defect": "an added O₂ molecule", "series": "O₂ molecules in amorphous In–Zn oxide (In:Zn = 2:1), from site to site", "method": "Plane-wave PAW DFT in our DFT code, at the one k-point (¼, ¼, ¼) and at the film's own fixed lattice. r²SCAN found the structures, with the middle of a smooth cutoff at 330 eV in the searches and then at 540 eV. HSE06, DD-PBE0 and HISS are single points at those structures, at 510 eV. DD-PBE0 has 1/ε∞ = 0.246 of exact exchange, by the film's calculated ε∞, and HISS is a double range-separated hybrid. An even number of electrons was relaxed without spin, and then tested for a lower magnetic state in r²SCAN, but not in the hybrids. \"HSE06, relaxed\" is no single point, but has each structure converged again in HSE06. At each charge DFT relaxed starting structures about the site. Where a first round of those gave a form of the wanted sort, with an even number of electrons, a learned potential proposed more. The lowest form of that sort was taken, which needn't be the lowest in the cell. Where hops were searched, it then settled, step by step, into any lower minimum that it reaches with its charge kept, either over less than 0.2 eV or, if that minimum is no hop away, by a way no higher than its lowest hop. The film wasn't annealed about it. The two added O stay bonded: as a molecule at 0, a superoxide at −1 and a peroxide at −2. Unlike other even forms, the molecule was relaxed with spin, as a triplet, and has to keep at least 1.4 of its spin of 2 on its own atoms. Two separate added O may lie lower, and so may the charge −4, as two oxide ions. The first starts lay within about 3.5 Å of the chosen O, and were followed wherever they relaxed to. No dispersion correction was added, which would lower a molecule's energy in the film. Its turning and rattling are treated as harmonic vibrations, which is crude in a wide void. A hop moves the defect by over 1.5 Å, or changes which anions are bonded to each other. It keeps its charge all the way, and in r²SCAN has a barrier back of at least 0.15 eV. Ways on which the charge leaves for a band weren't aimed at, and don't count. A hop may only cross the void that it's in, and leaving that can take several times as much, so the lowest doesn't show how mobile it is. It starts beside its cell's widest void, so the barriers to leaving that are probably higher than those between narrower places. Only the triplet's moves to other voids were aimed at, and at most sites only to those in which the molecule has at least 1.6 of its spin. That shuts out narrow voids, and any where it shares its spin with the film's O. A way counts if it keeps 1.4 at every minimum, though it may have less at a saddle. Splitting, or bonding to the film's O as a singlet, may be easier. A hop's barrier is r²SCAN's highest saddle over the start, with no zero-point energy or correction for images. Where it has several, those within 0.1 eV of that one were tested too, and some lower ones, as where its prefactor is large. Its rate adds the waiting time over any of them that lengthens the wait by a quarter or more in some method. An untested one may still be the slowest. A rate is along that one way, and counts no time in any minimum but the start. A hop's end may fall further. A single hop may be undone, so these aren't the activation energies of diffusion. Climbing-image nudged elastic bands (NEBs) ran towards the likeliest neighbouring minima. A saddle was sought at each hump, and any that converged was relaxed down both sides, until saddles, or NEBs with no hump, joined the two ends, or a few rounds had run. The lowest hops found are given, with each sort of end in turn. Rates are from harmonic transition-state theory with quantum modes and no thermal expansion, times Skodje and Truhlar's tunnelling factor for a parabolic barrier. A prefactor is one saddle's rate divided by exp(−barrier/kT), so it includes the zero-point energy, which the barrier leaves out. Every method's rate has r²SCAN's prefactor, in which any other mode within 15 cm⁻¹ of zero counts as 15. The modes are the whole cell's, at the lower cutoff. Structures and charges are r²SCAN's. A way that was still unjoined after a few rounds of NEBs was dropped, unless those put it under every joined hop, in which case more were run. In, Ga and Zn count as bonded to O, F or N within 2.65, 2.35 and 2.5 Å, and to Cl within 0.35 more. Two anions are bonded within 2.1 Å, or 2.3 with Cl. A metal's count of O leaves out an added O₂. Its bond to O is broken or made if it passes that length by 0.15 Å on both sides.", "film's_making": "The film is modelled by 8 cubic, periodic and stoichiometric cells of 168 atoms, with no surface and no hydrogen of their own. A learned potential cooled each from a melt, at 30 K/ps from 1,900 to 700 K, at no pressure. Most compositions were cooled more slowly, but those like this one then tend to crystallise. r²SCAN relaxed the cells to zero pressure, though a cube keeps a shear stress of about 1 GPa, and aged them: it put a vacancy (neutral, and +2) or a proton at each O, or a hydride beside each metal atom, relaxed, undid that and relaxed again, and kept any form that was over 0.04 eV lower with no O–O or metal–metal bond. A wider search can still find lower ones. A sputtered or ALD film isn't made so, and its structure may differ.", "known_errors": "At 14 sites of seven such defects in two compositions, r²SCAN's search was repeated with about twice the starts and paths. Two, of F and Cl in an O's place, found lower starts and hadn't ended. Of the others' 14 lowest barriers, eight stayed within 0.05 eV, and six fell, by 3 to 23%, so a lower hop is often missed. Converged again in cells four times as large, in r²SCAN at the lower cutoff, 13 barriers moved by 0.06 eV (root mean square; 4% of their mean), and one of them by about 20%. Another, which moves 26 atoms, didn't converge there. At the same structures, 94 r²SCAN barriers, none of them O₂'s, differed in VASP by 0.05 eV (root mean square; 4% of their mean), and the oxide ion's by 9%. Against the RPA at the same structures, 131 barriers of F, Cl, N₂ and the oxide ion differed by 8% in r²SCAN, 4% in HSE06, 5% in DD-PBE0 and 14% in HISS (root mean squares, over their mean of 1.3 eV). These defects' prefactors weren't tested, and nor was the harmonic approximation.", "lab_check": "We know of no measured barrier or rate that is surely this defect's, so these values are unchecked.", "cell": {"atoms": "In48 Zn24 O96", "side_Å": 13.01, "film's_density_g/cm³": 6.48}, "site": "cell 7, site 121, an O that was chosen beside its cell's widest void", "charges": [{"charge": "0", "start": {"it_is": "a triplet O₂ molecule", "bonds": ["O–O at 1.219 Å"], "its_anions": [{"atom": "O", "its_metals_(and_how_many_O_each_has)": "none", "Bader_charge_e": -0.1, "spin": 0.86}, {"atom": "O", "its_metals_(and_how_many_O_each_has)": "Zn at 2.27 Å (4 O), Zn at 2.45 Å (4 O)", "Bader_charge_e": -0.1, "spin": 0.85}]}, "other_charges'_lowest_forms,_with_electrons_at_the_conduction_edge": {"−1": {"away_Å": 0.2, "over_this_start,_with_that_move_but_no_barrier_eV": {"r²SCAN": -0.04, "HSE06": -0.29, "DD-PBE0": -0.58, "HISS": -0.74, "HSE06, relaxed": -0.3}}, "−2": {"away_Å": 2.8, "over_this_start,_with_that_move_but_no_barrier_eV": {"r²SCAN": -0.11, "HSE06": -0.53, "DD-PBE0": -1.11, "HISS": -1.52, "HSE06, relaxed": -0.58}}}, "search": "12 relaxations at neighbouring places, 4 NEBs and 4 saddles, some of which may be the same", "hops": "None with a converged saddle, and its charge and spin kept all the way, was found within about 3.5 eV, which doesn't show that there is none.", "notes": ["In r²SCAN, HSE06, DD-PBE0, HISS and relaxed HSE06, another charge's lowest form lies under this one, so it may sooner change its charge in a film that has free electrons. Doing so in place may take more."]}], "note_on_the_runs": "A run of rough relaxations has up to four, with the time of all and the steps of the longest.", "run_times": ["rough r²SCAN relaxations of a search, in our DFT code, 3 runs (170 atoms): 1,103 to 1,977 s each on 8 vCPUs (AMD EPYC, Intel Xeon).", "rough r²SCAN bands, with their saddles and descents, in our DFT code, 4 runs (170 atoms): 320 to 5,336 s each on 8 vCPUs (AMD EPYC 9755, Intel Xeon)."]}